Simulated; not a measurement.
{"film": "amorphous In–Hf oxide (In:Hf = 5:1)", "defect": "an oxygen vacancy", "series": "Oxygen vacancies in amorphous In–Hf oxide (In:Hf = 5:1), from site to site", "method": "Plane-wave PAW DFT in our DFT code, at the one k-point (¼, ¼, ¼) and at the film's own fixed lattice. r²SCAN found the structures, with the middle of a smooth cutoff at 330 eV in the searches and then at 540 eV. HSE06, DD-PBE0 and HISS are single points at those structures, at 510 eV. DD-PBE0 has 1/ε∞ = 0.243 of exact exchange, by the film's calculated ε∞, and HISS is a double range-separated hybrid. An even number of electrons was relaxed without spin, and then tested for a lower magnetic state in r²SCAN, but in the hybrids only at saddles with a narrow gap. \"HSE06, relaxed\" is no single point, but has each structure converged again in HSE06. At each charge DFT relaxed starting structures about the site, and for a full shell that stayed there a learned potential proposed more. The lowest form at the site was taken, which needn't be the lowest in the cell. Where hops were searched, it then settled, step by step, into any lower minimum that it reaches with its electrons kept, either over less than 0.2 eV or, if that minimum is no hop away, by a way no higher than its lowest hop. Values are for the settled form unless they say otherwise. A vacancy lies at that O site of the perfect film which is left over when all O are matched to those by the least movement, so it can move while trapped electrons stay on some of the same metals. An ionised one often settles at another site, and its main level then includes that move. Annealing, which wasn't done, would let an ionised one find lower sites and the glass close up further about it, and so raise its levels. Where no other start held two electrons, some moved metals or an O by 1 to 3 Å to make room for them, and how fast such a form arises is unknown. A hop moves an O or H by over 1.5 Å to another site, or changes what an H is bonded to. It keeps any trapped electrons at every minimum and saddle on its way, and in r²SCAN has a barrier back of at least 0.15 eV. Its barrier is r²SCAN's highest saddle over the start, with no zero-point energy or correction for images. Where it has several, those within 0.1 eV of that one were tested too, and some lower ones, as where its prefactor is large. Its rate adds the waiting time over any of them that lengthens the wait by a quarter or more in some method. An untested one may still be the slowest. A rate is along that one way, and counts no time in any minimum but the start. A hop's end may fall further. A single hop may be undone, so these aren't the activation energies of diffusion. Climbing-image nudged elastic bands (NEBs) ran towards the likeliest neighbouring minima. A saddle was sought at each hump, and any that converged was relaxed down both sides, until saddles, or NEBs with no hump, joined the two ends, or a few rounds had run. The lowest hops found are given, with each sort of end in turn. Rates are from harmonic transition-state theory with quantum modes and no thermal expansion, times Skodje and Truhlar's tunnelling factor for a parabolic barrier. A prefactor is one saddle's rate divided by exp(−barrier/kT), so it includes the zero-point energy, which the barrier leaves out. Every method's rate has r²SCAN's prefactor, in which any other mode within 15 cm⁻¹ of zero counts as 15. The modes are the whole cell's, at the lower cutoff. Structures and charges are r²SCAN's. A metal counts as bonded to O and to H within 2.65 and 2.45 Å for In and 2.75 and 2.45 Å for Hf. A bond to O is broken or made if it passes that by 0.15 Å on both sides. Coordinates are in Å from the O, the vacant site, the H or the middle of two H.", "film's_making": "The film is modelled by 6 cubic and periodic cells of 155 atoms, with no surface and no hydrogen of their own. They're fully oxidised (In at +3, Hf at +4), so no cation dopes them, and they have no carriers. A learned potential cooled each from a melt, at 30 K/ps from 1,900 to 700 K, at no pressure. Its cations began mixed at random, and cells so small can't show whether they would separate. 5 more of this film's cells were dropped for beginning to crystallise. r²SCAN relaxed the cells to zero pressure, though a cube keeps a shear stress, mostly of 1 to 2 GPa, and aged them: it put a vacancy (neutral, and +2) or a proton at each O, or a hydride beside each metal atom, relaxed, undid that and relaxed again, and kept forms that were over 0.04 eV lower with no O–O or metal–metal bond. A wider search can still find lower ones. A sputtered or ALD film isn't made so, and its structure may differ.", "known_errors": "A random sample of defects was repeated, across some tens of amorphous oxides of In or Sn with various other cations. At the same structures, 55 r²SCAN barriers differed in VASP by 0.04 eV (root mean square; 5% of their mean). Against the RPA at the same structures, 227 barriers differed by 14% of their mean in r²SCAN, 8% in HSE06, 7% in DD-PBE0 and 18% in HISS (root mean squares). On average r²SCAN's were 7% lower, and HISS's 7% higher. The following tests are of the same methods in amorphous In–Ga–Zn oxides, and not in this film. At 34 sites r²SCAN's search was repeated with twice the effort and another seed. Of their 50 lowest barriers, 37 stayed within 0.05 eV. The rest moved by a median of 24%, and three several-fold, mostly as the defect began in another form. At the full cutoff and with opposite finite differences, 12 hops' r²SCAN prefactors moved by 0.08 of a decade (root mean square; 20%), but the harmonic approximation itself wasn't tested. Converged again in cells eight times as large, in r²SCAN at the lower cutoff, 61 barriers moved by 0.10 eV (root mean square; 12% of their mean), and most where the defect rearranges the film widely. Nine more had saddles whose filled level lay over r²SCAN's conduction edge or within 0.3 eV of it, and at least four of those ionised. Even with their electrons kept at the defect, the nine fell by 25% on average (17% in HSE06 at those structures), and two by over 75%. ", "lab_check": "Nothing that this method gives for defects in this film has been checked against measurements. Against six measured amorphous oxides with Sn or Mg, HSE06's gaps were on average 31% too narrow, and HISS's and DD-PBE0's 12 and 15% off (root mean squares). What follows is of the same method in oxides of In, Ga and Zn alone. We found no measured barrier or rate that is known to be this defect's, so these values are unchecked. Models of films' anneals and transistors' drift that were built on like calculations have missed their tests against measurements.", "cell": {"atoms": "In50 Hf10 O95", "side_Å": 12.59, "film's_density_g/cm³": 7.47}, "site": "cell 5, site 123 (In3Hf), an O that was chosen at random, apart from its cell's others", "charges": [{"charge": "+2", "start": {"vacant_O_site_in_the_perfect_film": {"its_metals_(and_how_many_O_each_has)": "Hf at 2.12 Å (6 O), In at 2.22 Å (6 O), In at 2.26 Å (6 O), In at 2.30 Å (6 O)", "Bader_charge_e": -1.31, "electron's_potential_energy_over_the_mean_at_O_eV": -0.6}}, "search": "15 relaxations at neighbouring places, 19 NEBs and 20 saddles", "hops": [{"hop": "the vacancy moves", "saddles_on_the_way": 2, "film's_change": {"furthest_move": "O by 2.56 Å", "move_over_0.5_Å": "5 O", "bonds_broken": "5 In–O", "bonds_made": "6 In–O"}, "saddle": {"its_unstable_mode_moves_most": "O", "moving_O's_metals": "In at 2.02 Å (6 O), In at 2.14 Å (6 O), In at 2.24 Å (6 O)", "atoms_within_3.5_Å_of_the_moving_O_xyz": "O 0.00 0.00 0.00; In -1.92 0.57 -0.24; In 1.69 -0.78 -1.06; In 0.35 0.38 2.18; O 1.94 -1.39 1.06; O 2.04 1.32 1.37; O -1.38 1.59 2.00; O -2.39 -1.51 -1.00; O -1.32 2.66 -0.54; O 0.69 -2.84 -0.82; In 0.54 -2.79 1.42; O 0.90 -0.39 -3.09; In 0.58 3.08 -1.23", "imaginary_wavenumber_cm⁻¹": 95}, "end": {"metals_about_the_emptied_site": "In4"}, "end_over_the_start_eV": {"r²SCAN": -0.69, "HSE06": -0.75, "DD-PBE0": -0.75, "HISS": -0.77}, "barrier_eV": {"r²SCAN": 0.3, "HSE06": 0.28, "DD-PBE0": 0.28, "HISS": 0.3, "HSE06, relaxed": 0.28}, "barrier's_range_across_methods": {"eV": 0.02, "percent_of_their_mean": 7}, "zero-point_change_eV": 0.0, "rates": {"100 °C": {"prefactor_THz": 6.0, "log10_of_the_rate_per_second": {"r²SCAN": 8.7, "HSE06": 9.0, "DD-PBE0": 8.9, "HISS": 8.8, "HSE06, relaxed": 9.0}, "range_in_decades": 0.3}, "250 °C": {"prefactor_THz": 6.5, "log10_of_the_rate_per_second": {"r²SCAN": 9.9, "HSE06": 10.1, "DD-PBE0": 10.1, "HISS": 10.0, "HSE06, relaxed": 10.1}, "range_in_decades": 0.2}, "400 °C": {"prefactor_THz": 6.8, "log10_of_the_rate_per_second": {"r²SCAN": 10.6, "HSE06": 10.7, "DD-PBE0": 10.7, "HISS": 10.6, "HSE06, relaxed": 10.7}, "range_in_decades": 0.2}}, "notes": ["At the end, relaxing in HSE06 led to another structure, with a move of 1.1 Å, so that has no value."]}, {"hop": "the vacancy moves", "saddles_on_the_way": 1, "film's_change": {"furthest_move": "O by 2.81 Å", "move_over_0.5_Å": "4 O and 1 Hf", "bonds_broken": "3 In–O and 1 Hf–O", "bonds_made": "4 In–O"}, "saddle": {"its_unstable_mode_moves_most": "O", "moving_O's_metals": "Hf at 2.00 Å (7 O), In at 2.05 Å (5 O)", "atoms_within_3.5_Å_of_the_moving_O_xyz": "O 0.00 0.00 0.00; Hf -1.02 -1.15 -1.28; In -0.35 0.89 1.81; O 0.78 -0.63 -2.26; O -2.58 0.12 -0.59; In 1.67 1.25 -1.69; O 1.59 1.54 1.67; O -0.24 -2.84 -0.11; O -1.46 2.45 0.88; O 2.95 -0.07 -0.63; In -1.25 2.75 -1.19; O -2.29 0.39 2.35; O 1.01 3.14 -1.02; Hf 3.06 0.20 1.56", "imaginary_wavenumber_cm⁻¹": 115}, "end": {"metals_about_the_emptied_site": "In3Hf"}, "end_over_the_start_eV": {"r²SCAN": -1.9, "HSE06": -1.76, "DD-PBE0": -1.78, "HISS": -1.69, "HSE06, relaxed": -1.82}, "barrier_eV": {"r²SCAN": 0.37, "HSE06": 0.39, "DD-PBE0": 0.39, "HISS": 0.44, "HSE06, relaxed": 0.39}, "barrier's_range_across_methods": {"eV": 0.06, "percent_of_their_mean": 15}, "zero-point_change_eV": -0.01, "rates": {"100 °C": {"prefactor_THz": 13.0, "log10_of_the_rate_per_second": {"r²SCAN": 8.0, "HSE06": 7.8, "DD-PBE0": 7.8, "HISS": 7.2, "HSE06, relaxed": 7.9}, "range_in_decades": 0.8}, "250 °C": {"prefactor_THz": 12.0, "log10_of_the_rate_per_second": {"r²SCAN": 9.5, "HSE06": 9.3, "DD-PBE0": 9.3, "HISS": 8.9, "HSE06, relaxed": 9.4}, "range_in_decades": 0.6}, "400 °C": {"prefactor_THz": 12.0, "log10_of_the_rate_per_second": {"r²SCAN": 10.3, "HSE06": 10.1, "DD-PBE0": 10.2, "HISS": 9.8, "HSE06, relaxed": 10.2}, "range_in_decades": 0.5}}}, {"hop": "the vacancy moves", "saddles_on_the_way": 1, "at_the_highest": "a rearrangement on the way", "film's_change": {"furthest_move": "O by 3.08 Å", "move_over_0.5_Å": "13 O, 1 Hf and 1 In", "bonds_broken": "10 In–O and 3 Hf–O", "bonds_made": "11 In–O and 2 Hf–O"}, "saddle": {"its_unstable_mode_moves_most": "O", "moving_O's_metals": "Hf at 2.07 Å (7 O), In at 2.11 Å (5 O), In at 2.13 Å (6 O)", "atoms_within_3.5_Å_of_the_moving_O_xyz": "O 0.00 0.00 0.00; Hf -0.57 -1.27 1.53; In -1.03 1.76 0.54; In 0.97 0.81 -1.70; O -2.50 -0.69 0.51; O -1.12 0.63 2.38; O 2.33 -0.83 -1.14; O 0.98 -2.55 0.76; In -2.10 -1.13 -1.55; O -0.71 2.38 -1.44; O -0.66 -0.13 -2.83; O 1.39 -0.76 2.55; O 0.49 2.62 1.73; O -0.71 -2.77 -1.40; O 2.49 1.95 -0.71; Hf 2.78 -1.46 1.08; In 1.42 -2.72 -1.51", "imaginary_wavenumber_cm⁻¹": 45}, "end": {"metals_about_the_emptied_site": "Hf3"}, "end_over_the_start_eV": {"r²SCAN": -1.75, "HSE06": -1.84, "DD-PBE0": -1.83, "HISS": -1.98, "HSE06, relaxed": -1.87}, "barrier_eV": {"r²SCAN": 0.49, "HSE06": 0.49, "DD-PBE0": 0.49, "HISS": 0.51}, "barrier's_range_across_methods": {"eV": 0.02, "percent_of_their_mean": 3}, "zero-point_change_eV": -0.02, "rates": {"100 °C": {"prefactor_THz": 45.0, "log10_of_the_rate_per_second": {"r²SCAN": 7.0, "HSE06": 7.0, "DD-PBE0": 7.0, "HISS": 6.8}, "range_in_decades": 0.2}, "250 °C": {"prefactor_THz": 45.0, "log10_of_the_rate_per_second": {"r²SCAN": 8.9, "HSE06": 8.9, "DD-PBE0": 8.9, "HISS": 8.8}, "range_in_decades": 0.2}, "400 °C": {"prefactor_THz": 45.0, "log10_of_the_rate_per_second": {"r²SCAN": 10.0, "HSE06": 10.0, "DD-PBE0": 10.0, "HISS": 9.9}, "range_in_decades": 0.1}}, "notes": ["At the saddle, a run in relaxed HSE06 failed."]}, {"hop": "the vacancy moves", "saddles_on_the_way": 1, "film's_change": {"furthest_move": "O by 2.18 Å", "move_over_0.5_Å": "13 O, 1 Hf and 2 In", "bonds_broken": "7 In–O and 5 Hf–O", "bonds_made": "7 In–O and 2 Hf–O"}, "saddle": {"its_unstable_mode_moves_most": "O", "moving_O's_metals": "In at 1.98 Å (5 O), In at 1.99 Å (6 O), Hf at 2.74 Å (8 O)", "atoms_within_3.5_Å_of_the_moving_O_xyz": "O 0.00 0.00 0.00; In 1.36 1.42 0.27; In -1.18 -1.20 1.06; O -1.08 0.75 -2.26; O -2.64 -0.52 -0.47; Hf -1.92 1.85 -0.63; O 1.44 1.33 -2.09; Hf 0.54 -0.48 -2.80; O 0.01 2.87 -0.42; O 1.57 -2.10 -1.71; O -0.80 0.06 3.13; O -0.11 -2.55 2.33", "imaginary_wavenumber_cm⁻¹": 158}, "end": {"metals_about_the_emptied_site": "In3Hf"}, "end_over_the_start_eV": {"r²SCAN": -1.19, "HSE06": -1.29, "DD-PBE0": -1.28, "HISS": -1.42, "HSE06, relaxed": -1.3}, "barrier_eV": {"r²SCAN": 0.57, "HSE06": 0.63, "DD-PBE0": 0.63, "HISS": 0.74, "HSE06, relaxed": 0.62}, "barrier's_range_across_methods": {"eV": 0.17, "percent_of_their_mean": 27}, "zero-point_change_eV": -0.05, "rates": {"100 °C": {"prefactor_THz": 43.0, "log10_of_the_rate_per_second": {"r²SCAN": 5.9, "HSE06": 5.1, "DD-PBE0": 5.2, "HISS": 3.6, "HSE06, relaxed": 5.2}, "range_in_decades": 2.3}, "250 °C": {"prefactor_THz": 38.0, "log10_of_the_rate_per_second": {"r²SCAN": 8.1, "HSE06": 7.5, "DD-PBE0": 7.5, "HISS": 6.4, "HSE06, relaxed": 7.6}, "range_in_decades": 1.7}, "400 °C": {"prefactor_THz": 36.0, "log10_of_the_rate_per_second": {"r²SCAN": 9.3, "HSE06": 8.8, "DD-PBE0": 8.9, "HISS": 8.0, "HSE06, relaxed": 8.9}, "range_in_decades": 1.3}}}]}, {"charge": "0", "start": {"vacant_O_site_in_the_perfect_film": {"its_metals_(and_how_many_O_each_has)": "Hf at 2.12 Å (6 O), In at 2.22 Å (6 O), In at 2.26 Å (6 O), In at 2.30 Å (6 O)", "Bader_charge_e": -1.31, "electron's_potential_energy_over_the_mean_at_O_eV": -0.6}, "trapped_electrons": {"of_the_highest_filled_level": "In with 5 O has 21% (and gains 0.75 e), In with 5 O has 12% (and gains 0.35 e)", "closest_of_those_metals": "In–In at 3.03 Å, against 4.04 in the perfect film"}}, "search": "16 relaxations at neighbouring places, 17 NEBs and 15 saddles", "ionising": "It can give electrons to the conduction band. In r²SCAN the lowest such way found has its top 0.52 eV over the start. That is only an upper bound, and has no rate, since the band lies well over its true edge at this k-point. That way is lower than any hop that was found at this charge, so in r²SCAN it would probably ionise first.", "hops": [{"hop": "the vacancy moves", "saddles_on_the_way": 2, "film's_change": {"furthest_move": "O by 2.83 Å", "move_over_0.5_Å": "9 O, 2 In and 1 Hf", "bonds_broken": "6 In–O and 3 Hf–O", "bonds_made": "7 In–O and 2 Hf–O"}, "saddle": {"its_unstable_mode_moves_most": "O", "moving_O's_metals": "Hf at 2.06 Å (7 O), In at 2.10 Å (5 O), In at 2.21 Å (6 O)", "atoms_within_3.5_Å_of_the_moving_O_xyz": "O 0.00 0.00 0.00; Hf 0.67 -0.37 -1.91; In -0.88 -0.89 1.69; In 1.06 1.63 1.04; O 1.21 1.68 -1.32; O -0.79 1.38 2.14; O -1.20 -1.39 -2.02; O -2.72 -0.47 0.71; O 2.12 -1.78 -0.99; In 2.15 -1.72 1.41; Hf -2.84 -0.20 -1.42; Hf -2.00 2.53 0.83; O 0.04 3.43 0.58", "imaginary_wavenumber_cm⁻¹": 81}, "end": {"trapped_electrons": {"of_the_highest_filled_level": "In with 4 O has 14% (and gains 0.48 e), In with 5 O has 9% (and gains 0.27 e)", "closest_of_those_metals": "In–In at 3.25 Å, against 3.60 in the perfect film"}, "metals_about_the_emptied_site": "In3Hf"}, "end_over_the_start_eV": {"r²SCAN": -0.72, "HSE06": -0.33, "DD-PBE0": -0.32, "HISS": 0.14, "HSE06, relaxed": -0.37}, "barrier_eV": {"r²SCAN": 0.69, "HSE06": 0.87, "DD-PBE0": 0.87, "HISS": 1.13, "HSE06, relaxed": 0.9}, "barrier's_range_across_methods": {"eV": 0.44, "percent_of_their_mean": 49}, "zero-point_change_eV": -0.08, "rates": {"100 °C": {"prefactor_THz": 220.0, "log10_of_the_rate_per_second": {"HSE06": 2.6, "DD-PBE0": 2.7, "HISS": -0.9, "HSE06, relaxed": 2.1}, "range_in_decades": 3.6}, "250 °C": {"prefactor_THz": 180.0, "log10_of_the_rate_per_second": {"HSE06": 5.9, "DD-PBE0": 5.9, "HISS": 3.4, "HSE06, relaxed": 5.5}, "range_in_decades": 2.5}, "400 °C": {"prefactor_THz": 160.0, "log10_of_the_rate_per_second": {"HSE06": 7.7, "DD-PBE0": 7.7, "HISS": 5.7, "HSE06, relaxed": 7.4}, "range_in_decades": 2.0}}, "notes": ["At the saddle, in r²SCAN, the highest filled level lies over the conduction edge or within 0.3 eV of it, so in a larger cell the band may take its electrons.", "At the end, in r²SCAN and HSE06, the highest filled level lies over the conduction edge or within 0.3 eV of it, so in a larger cell the band may take its electrons."]}], "notes": ["The search went on past any minimum in which its electrons stayed on the same two metals, or in the same lone pair of a Sn, Sb or Ge, and counted that as its own site."]}], "note_on_the_runs": "A run of rough relaxations has up to four, with the time of all and the steps of the longest.", "run_times": ["rough r²SCAN relaxations of a search, in our DFT code, 8 runs (154 atoms): 245 to 1,384 s each on 4 vCPUs (AMD EPYC, Intel Xeon).", "rough r²SCAN bands, with their saddles and descents, in our DFT code, 36 runs (154 atoms): 266 to 5,524 s each on 4 vCPUs (AMD EPYC, Intel Xeon).", "r²SCAN saddle search and single point, in our DFT code, 5 runs (154 atoms): 219 to 364 s each on 8 vCPUs (AMD EPYC).", "single points in HSE06, DD-PBE0, HISS, with the search for lower states, in our DFT code, 3 runs (154 atoms): 41 to 49 s each on one H100.", "HSE06 saddle search and single point, in our DFT code, 2 runs (154 atoms): 33 to 34 s each on one H100.", "r²SCAN relaxation and single point, in our DFT code, 6 runs (154 atoms): 257 to 487 s each on 8 vCPUs (AMD EPYC, Intel Xeon).", "HSE06 relaxation and single point, in our DFT code, 2 runs (154 atoms): 26 to 30 s each on one H100.", "the whole cell's rough r²SCAN force constants, by finite differences, in our DFT code, 5 runs (154 atoms): 158 to 195 s each on one H100.", "single points in HSE06, DD-PBE0, HISS, with the search for lower states, in our DFT code, 6 runs (154 atoms): 726 to 1,668 s each on 16 vCPUs (AMD EPYC, Intel Xeon).", "HSE06 relaxation and single point, in our DFT code, 3 runs (154 atoms): 429 to 496 s each on 16 vCPUs (AMD EPYC).", "HSE06 saddle search and single point, in our DFT code, 2 runs (154 atoms): 675 to 973 s each on 16 vCPUs (AMD EPYC).", "the whole cell's rough r²SCAN force constants, by finite differences, in our DFT code, 2 runs (154 atoms): 3,117 to 3,327 s each on 16 vCPUs (AMD EPYC).", "single points in HSE06, DD-PBE0, HISS, with the search for lower states, in our DFT code (154 atoms): 2,528 s on 32 vCPUs (Intel Xeon)."]}